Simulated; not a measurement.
{"material": "amorphous Si₈₀Mg₂₀ oxide", "family": "silicate, aluminate and oxynitride glasses", "design": {"Al": 0, "Mg": 20, "Sr": 0, "La": 0, "Y": 0, "Sc": 0, "Ta": 0, "Ti": 0, "nitrogen": 0}, "nominal_atomic_percent": {"Si": 28.57, "Mg": 7.14, "O": 64.29}, "method": "One small cell of this glass, which a learned potential quenched from the melt. r²SCAN in the DFT code relaxed the atoms without spin, in a cell whose volume the potential had set, and HSE06 was run on the result. A gap lies between a cell's highest filled and lowest empty levels at Γ, so tail and defect states count. The formation energy is from the elements' crystals and O₂ and N₂ molecules, with no correction. The quench is many orders of magnitude faster than any real melt's, and the glass has no hydrogen or pores, so a deposited film may be denser or lighter. This composition may crystallise or unmix when it is really melted.", "check_against_measurements": "None of these values has been checked against measurements.", "atoms_in_the_cell": {"Mg": 6, "O": 52, "Si": 23}, "shows_crystalline_order": false, "formation_energy_ev_per_atom": -2.926, "r2scan_gap_ev": 5.019, "hse06_gap_ev": 6.112, "relaxation": {"converged": true, "steps": 8, "energy_change_ev": -0.089, "largest_force_left_ev_per_angstrom": 0.031}, "structure_from_the_learned_potential": {"cubic_cell_side_angstrom": 10.544, "positions_angstrom": {"Mg": [[3.708, 3.813, 10.049], [2.061, 8.247, 0.887], [3.426, 1.251, 7.352], [1.213, 6.352, 9.058], [0.074, 6.47, 1.741], [6.581, 4.291, 0.092]], "O": [[2.044, 6.643, 2.02], [8.81, 2.698, 6.331], [5.524, 2.966, 9.72], [7.684, 1.587, 9.125], [2.243, 7.55, 5.585], [7.151, 9.632, 8.84], [2.749, 4.082, 2.084], [2.254, 1.653, 3.128], [2.246, 8.035, 9.367], [4.426, 0.247, 3.397], [6.594, 4.617, 2.255], [0.727, 3.278, 7.184], [3.0, 0.169, 9.33], [0.274, 9.074, 6.195], [6.119, 7.278, 1.926], [0.056, 3.317, 4.547], [6.475, 9.953, 2.12], [2.527, 2.088, 0.533], [9.767, 6.355, 8.107], [7.922, 5.133, 9.691], [8.534, 2.941, 2.894], [4.772, 0.802, 0.76], [9.831, 5.262, 2.922], [2.633, 9.667, 7.139], [10.422, 5.883, 10.451], [8.479, 8.434, 2.033], [10.467, 6.213, 5.651], [8.595, 7.709, 10.056], [3.311, 3.048, 7.978], [3.434, 1.511, 5.514], [2.211, 9.943, 4.512], [6.142, 2.059, 2.588], [6.489, 3.17, 7.295], [2.077, 5.29, 4.338], [0.177, 8.342, 0.995], [8.482, 10.152, 5.554], [2.01, 4.622, 9.358], [4.658, 8.875, 8.557], [0.366, 2.977, 1.941], [0.175, 1.061, 5.926], [2.071, 5.445, 7.007], [6.984, 8.362, 4.172], [5.4, 0.845, 7.964], [8.075, 5.181, 6.373], [8.31, 7.705, 6.35], [2.606, 9.973, 1.265], [6.784, 3.575, 4.737], [6.157, 9.291, 6.445], [4.896, 5.282, 0.523], [9.503, 10.527, 8.002], [4.343, 5.821, 3.123], [9.002, 10.233, 0.03]], "Si": [[9.149, 6.364, 6.582], [2.041, 4.004, 7.851], [7.48, 8.861, 5.605], [8.371, 0.112, 9.151], [1.848, 9.084, 5.801], [6.262, 2.176, 8.549], [9.23, 8.727, 0.62], [5.846, 9.773, 7.938], [7.532, 3.674, 6.183], [10.389, 2.64, 5.976], [9.967, 3.7, 3.077], [1.936, 2.686, 1.964], [9.075, 6.195, 9.649], [3.077, 9.199, 8.654], [2.769, 5.51, 2.886], [1.54, 6.099, 5.608], [3.095, 0.75, 4.188], [6.973, 8.493, 2.57], [6.999, 3.288, 3.168], [5.443, 5.81, 1.941], [5.45, 0.631, 2.235], [9.843, 10.346, 6.428], [3.201, 0.569, 0.389]]}}, "structure_relaxed_by_dft": {"cubic_cell_side_angstrom": 10.544, "positions_angstrom": {"Mg": [[3.671, 3.808, 10.041], [2.041, 8.305, 0.937], [3.457, 1.253, 7.355], [1.179, 6.389, 9.141], [0.064, 6.471, 1.756], [6.558, 4.324, 0.025]], "O": [[2.053, 6.643, 1.966], [8.792, 2.648, 6.29], [5.51, 2.968, 9.686], [7.693, 1.596, 9.117], [2.242, 7.549, 5.585], [7.183, 9.634, 8.824], [2.741, 4.089, 2.046], [2.311, 1.673, 3.121], [2.237, 8.079, 9.401], [4.445, 0.23, 3.439], [6.596, 4.573, 2.218], [0.689, 3.296, 7.194], [3.03, 0.21, 9.311], [0.293, 9.089, 6.232], [6.144, 7.228, 1.938], [0.08, 3.307, 4.55], [6.427, 9.912, 2.063], [2.524, 2.121, 0.506], [9.78, 6.393, 8.12], [7.88, 5.172, 9.614], [8.551, 2.917, 2.919], [4.756, 0.844, 0.79], [9.829, 5.241, 2.915], [2.671, 9.664, 7.135], [10.371, 5.887, 10.479], [8.474, 8.429, 2.044], [10.486, 6.197, 5.664], [8.584, 7.728, 10.069], [3.25, 3.006, 8.034], [3.404, 1.514, 5.526], [2.215, 9.938, 4.512], [6.162, 2.023, 2.626], [6.486, 3.165, 7.28], [2.045, 5.315, 4.273], [0.161, 8.351, 1.014], [8.481, 10.126, 5.605], [2.005, 4.674, 9.32], [4.667, 8.884, 8.593], [0.368, 2.966, 1.948], [0.183, 1.054, 5.937], [2.137, 5.384, 6.93], [6.966, 8.388, 4.17], [5.428, 0.831, 7.95], [8.124, 5.138, 6.399], [8.302, 7.666, 6.334], [2.593, 10.025, 1.256], [6.782, 3.606, 4.73], [6.143, 9.249, 6.451], [4.889, 5.284, 0.511], [9.531, 10.535, 8.032], [4.34, 5.805, 3.115], [8.994, 10.256, 0.056]], "Si": [[9.173, 6.341, 6.597], [2.024, 4.006, 7.843], [7.475, 8.843, 5.614], [8.384, 0.123, 9.166], [1.857, 9.088, 5.809], [6.275, 2.173, 8.535], [9.221, 8.74, 0.632], [5.862, 9.757, 7.95], [7.538, 3.656, 6.167], [10.383, 2.635, 5.981], [9.977, 3.69, 3.085], [1.939, 2.685, 1.957], [9.043, 6.215, 9.644], [3.081, 9.219, 8.669], [2.769, 5.512, 2.845], [1.56, 6.084, 5.589], [3.101, 0.749, 4.199], [6.959, 8.48, 2.562], [7.014, 3.277, 3.166], [5.443, 5.77, 1.941], [5.439, 0.622, 2.251], [9.847, 10.351, 6.454], [3.201, 0.607, 0.378]]}}, "run_times": ["a learned potential's quench at 7 K/ps in LAMMPS, 4 melts to a run, 4 runs (398 to 400 atoms): 3,841 to 3,998 s each on 4 vCPUs (AMD EPYC).", "a learned potential's quench of 6 small cells in LAMMPS (81 atoms): 230 s on 4 vCPUs (AMD EPYC).", "r²SCAN relaxation, 6 runs (79 to 81 atoms): 20 to 67 s each on 16 vCPUs (AMD EPYC, Intel Xeon).", "r²SCAN single point, 6 runs (79 to 81 atoms): 5 to 24 s each on 16 vCPUs (AMD EPYC, Intel Xeon).", "HSE06 single point, 6 runs (79 to 81 atoms): 13 to 41 s each on 16 vCPUs (AMD EPYC, Intel Xeon)."]}